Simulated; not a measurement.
{"film": "amorphous In–Zn oxide (In:Zn = 2:1)", "defect": "an oxygen vacancy", "series": "Oxygen vacancies in amorphous In–Zn oxide (In:Zn = 2:1), from site to site", "method": "Plane-wave PAW DFT in our DFT code, at the one k-point (¼, ¼, ¼) and at the film's own fixed lattice. r²SCAN found the structures, with the middle of a smooth cutoff at 330 eV in the searches and then at 540 eV. HSE06, DD-PBE0 and HISS are single points at those structures, at 510 eV. DD-PBE0 has 1/ε∞ = 0.246 of exact exchange, by the film's calculated ε∞, and HISS is a double range-separated hybrid. An even number of electrons was relaxed without spin, and then tested for a lower magnetic state in r²SCAN, but in the hybrids only at saddles with a narrow gap. \"HSE06, relaxed\" is no single point, but has each structure converged again in HSE06. At each charge DFT relaxed starting structures about the site, and for a full shell that stayed there a learned potential proposed more. The lowest form at the site was taken, which needn't be the lowest in the cell. Where hops were searched, it then settled, step by step, into any lower minimum that it reaches with its electrons kept, either over less than 0.2 eV or, if that minimum is no hop away, by a way no higher than its lowest hop. Values are for the settled form unless they say otherwise. A vacancy lies at that O site of the perfect film which is left over when all O are matched to those by the least movement, so it can move while trapped electrons stay on some of the same metals. An ionised one often settles at another site, and its main level then includes that move. Annealing, which wasn't done, would let an ionised one find lower sites and the glass close up further about it, and so raise its levels. A hop moves an O or H by over 1.5 Å to another site, or changes what an H is bonded to. It keeps any trapped electrons at every minimum and saddle on its way, and in r²SCAN has a barrier back of at least 0.15 eV. Its barrier is r²SCAN's highest saddle over the start, with no zero-point energy or correction for images. Where it has several, those within 0.1 eV of that one were tested too, and some lower ones, as where its prefactor is large. Its rate adds the waiting time over any of them that lengthens the wait by a quarter or more in some method. An untested one may still be the slowest. A rate is along that one way, and counts no time in any minimum but the start. A hop's end may fall further. A single hop may be undone, so these aren't the activation energies of diffusion. Climbing-image nudged elastic bands (NEBs) ran towards the likeliest neighbouring minima. A saddle was sought at each hump, and any that converged was relaxed down both sides, until saddles, or NEBs with no hump, joined the two ends, or a few rounds had run. The lowest hops found are given, with each sort of end in turn. Rates are from harmonic transition-state theory with quantum modes and no thermal expansion, times Skodje and Truhlar's tunnelling factor for a parabolic barrier. A prefactor is one saddle's rate divided by exp(−barrier/kT), so it includes the zero-point energy, which the barrier leaves out. Every method's rate has r²SCAN's prefactor, in which any other mode within 15 cm⁻¹ of zero counts as 15. The modes are the whole cell's, at the lower cutoff. Structures and charges are r²SCAN's. In, Ga and Zn count as bonded to O within 2.65, 2.35 and 2.5 Å, and to H within 2.45, 2.2 and 2.25. A bond to O is broken or made if it passes that by 0.15 Å on both sides. Coordinates are in Å from the O, the vacant site, the H or the middle of two H.", "film's_making": "The film is modelled by 8 cubic, periodic and stoichiometric cells of 168 atoms, with no surface and no hydrogen of their own. A learned potential cooled each from a melt, at 30 K/ps from 1,900 to 700 K, at no pressure. Most compositions were cooled more slowly, but those like this one then tend to crystallise. r²SCAN relaxed the cells to zero pressure, though a cube keeps a shear stress of about 1 GPa, and aged them: it put a vacancy (neutral, and +2) or a proton at each O, or a hydride beside each metal atom, relaxed, undid that and relaxed again, and kept any form that was over 0.04 eV lower with no O–O or metal–metal bond. A wider search can still find lower ones. A sputtered or ALD film isn't made so, and its structure may differ.", "known_errors": "At 34 sites r²SCAN's search was repeated with twice the effort and another seed. Of their 50 lowest barriers, 37 stayed within 0.05 eV. The rest moved by a median of 24%, and three several-fold, mostly as the defect began in another form. At the full cutoff and with opposite finite differences, 12 hops' r²SCAN prefactors moved by 0.08 of a decade (root mean square; 20%), but the harmonic approximation itself wasn't tested. Converged again in cells eight times as large, in r²SCAN at the lower cutoff, 61 barriers moved by 0.10 eV (root mean square; 12% of their mean), and most where the defect rearranges the film widely. Nine more had saddles whose filled level lay over r²SCAN's conduction edge or within 0.3 eV of it, and at least four of those ionised. Even with their electrons kept at the defect, the nine fell by 25% on average (17% in HSE06 at those structures), and two by over 75%. At the same structures, 31 r²SCAN barriers differed in VASP by 0.05 eV (root mean square; 6%). Against the RPA at the same structures, 36 barriers of defects with H were on average 12% lower in r²SCAN, and 7 to 8% in HSE06 and DD-PBE0, while HISS's scattered by 12%. For 24 of bare vacancies, the root mean square difference was 5% in HSE06 and DD-PBE0, 10% in r²SCAN and 14% in HISS. ", "lab_check": "We found no measured barrier or rate that is known to be this defect's, so these values are unchecked. Models of films' anneals and transistors' drift that were built on like calculations have missed their tests against measurements.", "cell": {"atoms": "In48 Zn24 O96", "side_Å": 13.0, "film's_density_g/cm³": 6.48}, "site": "cell 2, site 128 (In3), an O that was chosen at random, apart from its cell's others", "charges": [{"charge": "+2", "start": {"vacant_O_site_in_the_perfect_film": {"its_metals_(and_how_many_O_each_has)": "In at 2.13 Å (5 O), In at 2.14 Å (6 O), In at 2.16 Å (6 O)", "Bader_charge_e": -1.3, "electron's_potential_energy_over_the_mean_at_O_eV": 0.36}}, "search": "13 relaxations at neighbouring places, 24 NEBs and 23 saddles", "hops": [{"hop": "the vacancy moves", "saddles_on_the_way": 2, "film's_change": {"furthest_move": "O by 2.49 Å", "move_over_0.5_Å": "3 O and 1 In", "bonds_broken": "2 In–O and 1 Zn–O", "bonds_made": "4 In–O"}, "saddle": {"its_unstable_mode_moves_most": "O", "moving_O's_metals": "Zn at 1.93 Å (4 O), In at 2.01 Å (4 O), In at 2.53 Å (5 O)", "atoms_within_3.5_Å_of_the_moving_O_xyz": "O 0.00 0.00 0.00; Zn -0.74 -1.67 0.63; In -1.04 1.66 0.45; In 0.68 0.90 -2.27; In 2.71 -0.19 -0.01; O 1.92 -0.65 -1.86; O -0.33 2.52 -1.36; O -0.80 -2.65 -1.19; O 2.39 1.99 -0.22; O -2.53 -1.37 1.38; O 2.37 -0.58 2.07; Zn 1.02 0.59 3.08; O 0.21 -2.87 1.87; In 1.29 -2.71 -1.69", "imaginary_wavenumber_cm⁻¹": 53}, "end": {"metals_about_the_emptied_site": "In2Zn2"}, "end_over_the_start_eV": {"r²SCAN": -0.06, "HSE06": -0.01, "DD-PBE0": -0.01, "HISS": -0.02, "HSE06, relaxed": -0.01}, "barrier_eV": {"r²SCAN": 0.51, "HSE06": 0.54, "DD-PBE0": 0.54, "HISS": 0.59, "HSE06, relaxed": 0.53}, "barrier's_range_across_methods": {"eV": 0.07, "percent_of_their_mean": 14}, "zero-point_change_eV": 0.0, "rates": {"100 °C": {"prefactor_THz": 1.0, "log10_of_the_rate_per_second": {"r²SCAN": 5.1, "HSE06": 4.8, "DD-PBE0": 4.8, "HISS": 4.1, "HSE06, relaxed": 4.8}, "range_in_decades": 1.0}, "250 °C": {"prefactor_THz": 1.0, "log10_of_the_rate_per_second": {"r²SCAN": 7.1, "HSE06": 6.9, "DD-PBE0": 6.9, "HISS": 6.4, "HSE06, relaxed": 6.9}, "range_in_decades": 0.7}, "400 °C": {"prefactor_THz": 1.0, "log10_of_the_rate_per_second": {"r²SCAN": 8.2, "HSE06": 8.0, "DD-PBE0": 8.0, "HISS": 7.6, "HSE06, relaxed": 8.0}, "range_in_decades": 0.6}}}, {"hop": "the vacancy moves", "saddles_on_the_way": 2, "film's_change": {"furthest_move": "O by 2.57 Å", "move_over_0.5_Å": "6 O and 2 In", "bonds_broken": "5 In–O", "bonds_made": "6 In–O"}, "saddle": {"its_unstable_mode_moves_most": "O", "moving_O's_metals": "In at 2.05 Å (5 O), In at 2.12 Å (6 O)", "atoms_within_3.5_Å_of_the_moving_O_xyz": "O 0.00 0.00 0.00; In -0.18 1.48 -1.40; In -0.23 0.27 2.09; In -1.35 -2.40 -0.05; O -1.47 -1.48 1.91; O 0.60 -0.08 -2.81; O 0.50 -2.63 -1.08; In 1.95 -1.38 -1.85; O 1.39 -1.24 2.45; O -1.44 2.72 -0.15; O 0.99 2.02 2.24; O -1.76 1.71 2.37", "imaginary_wavenumber_cm⁻¹": 122}, "end": {"metals_about_the_emptied_site": "In4"}, "end_over_the_start_eV": {"r²SCAN": -0.75, "HSE06": -0.9, "DD-PBE0": -0.89, "HISS": -1.15}, "barrier_eV": {"r²SCAN": 0.58, "HSE06": 0.46, "DD-PBE0": 0.46, "HISS": 0.31, "HSE06, relaxed": 0.46}, "barrier's_range_across_methods": {"eV": 0.27, "percent_of_their_mean": 59}, "zero-point_change_eV": 0.05, "rates": {"100 °C": {"prefactor_THz": 0.089, "log10_of_the_rate_per_second": {"r²SCAN": 3.2, "HSE06": 4.8, "DD-PBE0": 4.8, "HISS": 6.8, "HSE06, relaxed": 4.7}, "range_in_decades": 3.6}, "250 °C": {"prefactor_THz": 0.11, "log10_of_the_rate_per_second": {"r²SCAN": 5.5, "HSE06": 6.7, "DD-PBE0": 6.6, "HISS": 8.1, "HSE06, relaxed": 6.6}, "range_in_decades": 2.6}, "400 °C": {"prefactor_THz": 0.12, "log10_of_the_rate_per_second": {"r²SCAN": 6.8, "HSE06": 7.7, "DD-PBE0": 7.6, "HISS": 8.8, "HSE06, relaxed": 7.6}, "range_in_decades": 2.0}}, "notes": ["At the end, relaxing in HSE06 led to another structure, with a move of 0.7 Å, so that has no value."]}, {"hop": "the vacancy moves", "saddles_on_the_way": 4, "film's_change": {"furthest_move": "O by 3.12 Å", "move_over_0.5_Å": "4 O and 1 In", "bonds_broken": "3 In–O and 2 Zn–O", "bonds_made": "6 In–O and 1 Zn–O"}, "saddle": {"its_unstable_mode_moves_most": "O", "moving_O's_metals": "In at 2.08 Å (5 O), In at 2.11 Å (6 O), In at 2.38 Å (7 O)", "atoms_within_3.5_Å_of_the_moving_O_xyz": "O 0.00 0.00 0.00; In 1.74 -1.06 0.40; In -1.66 0.91 0.93; In -0.92 -1.22 -1.83; O 0.70 -2.40 -0.88; O -2.53 0.04 -0.89; Zn 1.44 1.07 -2.04; O -0.20 1.95 2.19; O 2.37 0.76 1.73; O 2.81 -0.19 -1.23; In -1.28 -2.57 1.41; O -2.58 -0.95 1.68; O 0.36 0.02 -3.21; In 1.35 2.87 1.24; O 2.25 2.51 -0.56", "imaginary_wavenumber_cm⁻¹": 110}, "end": {"metals_about_the_emptied_site": "In2Zn"}, "end_over_the_start_eV": {"r²SCAN": -0.78, "HSE06": -0.86, "DD-PBE0": -0.87, "HISS": -1.06, "HSE06, relaxed": -0.89}, "barrier_eV": {"r²SCAN": 0.71, "HSE06": 0.7, "DD-PBE0": 0.7, "HISS": 0.66, "HSE06, relaxed": 0.68}, "barrier's_range_across_methods": {"eV": 0.06, "percent_of_their_mean": 8}, "zero-point_change_eV": 0.01, "rates": {"100 °C": {"prefactor_THz": 2.2, "log10_of_the_rate_per_second": {"r²SCAN": 2.7, "HSE06": 2.9, "DD-PBE0": 3.0, "HISS": 3.4, "HSE06, relaxed": 3.2}, "range_in_decades": 0.7}, "250 °C": {"prefactor_THz": 2.5, "log10_of_the_rate_per_second": {"r²SCAN": 5.5, "HSE06": 5.7, "DD-PBE0": 5.7, "HISS": 6.0, "HSE06, relaxed": 5.9}, "range_in_decades": 0.5}, "400 °C": {"prefactor_THz": 2.6, "log10_of_the_rate_per_second": {"r²SCAN": 7.1, "HSE06": 7.2, "DD-PBE0": 7.2, "HISS": 7.5, "HSE06, relaxed": 7.3}, "range_in_decades": 0.4}}}]}, {"charge": "0", "start": {"vacant_O_site_in_the_perfect_film": {"its_metals_(and_how_many_O_each_has)": "In at 2.13 Å (5 O), In at 2.14 Å (6 O), In at 2.16 Å (6 O)", "Bader_charge_e": -1.3, "electron's_potential_energy_over_the_mean_at_O_eV": 0.36}, "trapped_electrons": {"of_the_highest_filled_level": "In with 4 O has 24% (and gains 0.82 e), In with 4 O has 8% (and gains 0.26 e)", "closest_of_those_metals": "In–In at 3.24 Å, against 3.96 in the perfect film"}}, "search": "14 relaxations at neighbouring places, 10 NEBs and 14 saddles", "ionising": "It can give electrons to the conduction band. In r²SCAN the lowest such way found has its top 0.19 eV over the start. That is only an upper bound, and has no rate, since the band lies well over its true edge at this k-point.", "hops": "None with a converged saddle and its electrons trapped all the way was found within about 3.5 eV, which doesn't show that there is none."}], "note_on_the_runs": "A run of rough relaxations has up to four, with the time of all and the steps of the longest.", "run_times": ["rough r²SCAN relaxations of a search, in our DFT code, 8 runs (167 atoms): 101 to 665 s each on 4 vCPUs (AMD EPYC).", "rough r²SCAN bands, with their saddles and descents, in our DFT code, 34 runs (167 atoms): 85 to 768 s each on 8 vCPUs (AMD EPYC).", "r²SCAN saddle search and single point, in our DFT code, 4 runs (167 atoms): 188 to 268 s each on 8 vCPUs (AMD EPYC).", "single points in HSE06, DD-PBE0, HISS, with the search for lower states, in our DFT code, 6 runs (167 atoms): 40 to 51 s each on one H200.", "HSE06 saddle search and single point, in our DFT code, 3 runs (167 atoms): 30 to 33 s each on one H200.", "r²SCAN relaxation and single point, in our DFT code, 3 runs (167 atoms): 154 to 164 s each on 8 vCPUs (AMD EPYC).", "HSE06 relaxation and single point, in our DFT code, 3 runs (167 atoms): 23 to 27 s each on one H200.", "the whole cell's rough r²SCAN force constants, by finite differences, in our DFT code, 4 runs (167 atoms): 176 to 202 s each on one H200."]}